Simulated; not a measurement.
{"material": "Pm-3m TiRu(110) on C2/m Al₂O₃(100)", "family": "metals on semiconductors and insulators", "design": {"substrate": "Al2O3 C2/m", "film": "TiRu", "fit": 1}, "method": "One abrupt interface between two stoichiometric slabs in vacuum, at 0 K, with the film strained to the substrate. Indices are on the axes of each space group's standard setting. Each crystal was relaxed beforehand in r²SCAN+rVV10 in VASP. The learned potential PET-MAD ranked its faces and endings, and with D3 chose the arrangement, and but for magnetic metals and some other magnets set the film's thinning and inner displacements and each slab's far face, which DFT holds as they are. r²SCAN+rVV10 in our DFT code (PAW, 480 eV, dipole correction) relaxed up to 6 Å on each side of the interface, and the same atoms of each slab alone, for up to three pairs of endings. The values are those of the pair with the highest work of separation less the cost of its two cuts, which is the potential's less what the bare slabs gain in DFT. Band edges are those of the unstrained bulk crystals in HSE06, plus any spin–orbit shift from r²SCAN in VASP, lined up by the atoms' potentials in each slab's middle, and followed to the interface along any field there.", "check_against_measurements": {"summary": "The barriers were compared with published measurements on 249 pairs, whatever face was measured and with a pair's two barriers related by its measured gap, and were 0.45 eV off for electrons and 0.53 for holes (root mean square), with the largest misses on wide gaps. Their differences between two substrates under one metal beat predicting none, though for electrons only narrowly without the gaps of over 5 eV, but those between two metals on one substrate didn't: they were 0.44 eV off against 0.38, though 70% of those measured at 0.2 eV or more had the right sign. The works were compared with those of 62 pairs, mostly from liquid drops on ceramics or glass and then raised by 28% (the median by which the solid metals' calculated surface energies exceed their liquids' measured surface tensions), and were 0.76 J/m² too high on average, most of all on nitrides, SiC and diamond, and their differences were worse than predicting none (1.04 against 0.54 J/m²). The dipole is unchecked. Where two metals' barriers were calculated to differ by 0.65 eV or more, the measured difference was typically a third of that, so a ranking of metals is the calculation's, and may not hold in real contacts. The 25 electron barriers that were calculated at 0.6 eV or less, with 1.5 eV or more for holes, were 0.5 eV too low on average. About a fifth of the library was added after this comparison: most of its magnets, ordered alloys and semimetals, every crystal of over 24 atoms, and those with Pr, Nd or a noble gas. Eleven electron barriers with those metals, seven of them Cr's, were then 0.77 eV off, or 0.43 without Cr on BN, which was 2.2 eV too low. Three more were stopped unfinished.", "properties": {"electron barrier": {"bar": "missed, with an error in a change of substrate of 0.63 eV, against a bar of 0.40 and 1.31 for predicting no change", "least_change_taken_as_resolved": "0.65 eV"}, "hole barrier": {"bar": "missed, with an error in a change of substrate of 0.80 eV, against a bar of 0.40 and 1.71 for predicting no change", "least_change_taken_as_resolved": "0.8 eV"}}, "failed": {"a barrier's change between two metals on one substrate": "an error of 0.44 eV, against a bar of 0.40 and 0.38 for predicting no change", "work of separation": "an error in a change of 1.04 J/m², against a bar of 0.45 and 0.54 for predicting no change"}}, "known_limit": "Against measurements of liquid metals on crystals with a gap, this method's works of separation did worse than predicting no change. They are those of ideal, clean faces, and can be many times the measured ones, above all on diamond, SiC and nitrides. Our DFT code often warns that a k-mesh, which is shifted off Γ, lacks the crystal's symmetry. For 107 bulk crystals with that warning, the HSE06 gaps were within 0.1 eV of VASP's. Its effect on the slabs is untested.", "warnings": ["Nothing tests how far the two crystals would react in time, or whether this interface could be grown. Other faces, endings or oxygen contents can give very different values."], "substrate": {"formula": "Al2O3", "space_group": "C2/m", "lattice_lengths_A": [11.754, 2.903, 5.61], "face": "(100)", "cells_in_the_ending": 1, "outer_planes_before_relaxing": "AlO₂, Al at 0.9 Å, O₂ at 2.0 Å", "on_the_relaxed_bare_face": "each element's outermost atom lies at a depth of 0.0 Å for O and 0.3 Å for Al", "hse06_gap_eV": 6.64, "r2scan_rvv10_gap_without_spin_orbit_coupling_eV": 5.57, "spin_orbit_coupling_included": false, "bare_ionisation_energy_eV": 7.94, "bare_electron_affinity_eV": 1.3}, "film": {"formula": "TiRu", "space_group": "Pm-3m", "lattice_lengths_A": [3.064, 3.064, 3.064], "face": "(110)", "cells_in_the_ending": 1, "outer_planes_before_relaxing": "TiRu, TiRu at 2.2 Å", "on_the_relaxed_bare_face": "each element's outermost atom lies at a depth of 0.0 Å for Ti and 0.2 Å for Ru", "note": "The lattice lengths are the unstrained crystal's, and the bare levels the strained film's.", "bare_work_function_eV": 4.6}, "fit": "6 cells of TiRu(110) on 5 of Al₂O₃(100), with [001] along [011], in 81.4 Å² and 272 atoms; the film is strained by +3.5% and −1.2% in the plane and +0.0% along its normal", "values": {"electron_barrier_eV": 1.95, "hole_barrier_eV": 4.68, "work_of_separation_J_per_m2": 0.95, "shortest_distance_across_A": 2.19, "interface_dipole_eV": 1.35}, "standard_errors": {}, "definitions": {"electron_barrier_eV": "The substrate's conduction edge less the Fermi level.", "hole_barrier_eV": "The Fermi level less the substrate's valence edge.", "work_of_separation_J_per_m2": "The energy to part the interface into two relaxed slabs, with the film still strained.", "shortest_distance_across_A": "The shortest distance between an atom of the substrate and one of the film.", "interface_dipole_eV": "How far joining raises the film's levels against the substrate's, from where a common vacuum level puts them."}, "search": ["the learned potential PET-MAD, with D3's dispersion, relaxed 32 placings, and has a work of separation of 1.26 J/m² for this one", "Al₂O₃ ends, before relaxing and in one cell of its face, in AlO₂, Al at 0.9 Å, O₂ at 2.0 Å", "TiRu ends, before relaxing and in one cell of its face, in TiRu, TiRu at 2.2 Å"], "other_endings": [], "bonding": "shortest distance across 2.19 Å (Ti–O, the film's atom first); contacts within 1.17 times their covalent radii and 0.7 Å of both atoms' shortest: Ti–O 6.1 per nm² at 2.19–2.58 Å, Ru–O 2.5 per nm² at 2.40–2.44 Å, Ru–Al 7.4 per nm² at 2.82–3.12 Å, Ti–Al 7.4 per nm² at 2.82–3.28 Å", "structure": {"cell_A": [[2.903, 5.61, 0.0], [-11.611, 5.61, 0.0], [0.0, 0.0, 48.0]], "symbols": "O O Al Al O O Al Al O O O O Al Al O O Al Al O O O O Al Al O O Al Al O O O O Al Al O O Al Al O O O O Al Al O O Al Al O O O O Al Al O O Al Al O O O O Al Al O O Al Al O O O O Al Al O O Al Al O O O O Al Al O O Al Al O O O O Al Al O O Al Al O O O O Al Al O O Al Al O O O O Al Al O O Al Al O O O O Al Al O O Al Al O O O O Al Al O O Al Al O O O O Al Al O O Al Al O O O O Al Al O O Al Al O O O O Al Al O O Al Al O O O O Al Al O O Al Al O O O O Al Al O O Al Al O O O O Al Al O O Al Al O O Ti Ru Ti Ru Ti Ru Ti Ru Ti Ru Ti Ru Ti Ru Ti Ru Ti Ru Ti Ru Ti Ru Ti Ru Ti Ru Ti Ru Ti Ru Ti Ru Ti Ru Ti Ru Ti Ru Ti Ru Ti Ru Ti Ru Ti Ru Ti Ru Ti Ru Ti Ru Ti Ru Ti Ru Ti Ru Ti Ru Ti Ru Ti Ru Ti Ru Ti Ru Ti Ru Ti Ru", "substrate_atoms": 200, "positions_from_the_learned_potential_A": [[-7.26, 6.75, 6.99], [-7.26, 9.92, 7.01], [-8.71, 11.14, 7.25], [-7.26, 8.33, 7.82], [-8.71, 8.31, 8.84], [-8.71, 11.17, 9.06], [-10.16, 5.52, 10.03], [-8.71, 8.41, 10.72], [-7.26, 9.57, 10.81], [-7.26, 7.06, 10.92], [-8.71, 8.25, 12.67], [-5.81, 5.72, 12.8], [-7.26, 6.89, 12.84], [-8.71, 9.77, 13.61], [-7.26, 9.72, 14.59], [-7.26, 7.02, 14.7], [-8.71, 6.97, 15.68], [-7.26, 9.84, 16.45], [-8.71, 11.02, 16.49], [-5.81, 8.49, 16.62], [-7.26, 9.67, 18.37], [-7.26, 7.14, 18.5], [-8.71, 8.32, 18.54], [-10.16, 5.59, 19.31], [-8.71, 11.15, 20.29], [-8.71, 8.44, 20.4], [-7.26, 8.39, 21.38], [-8.71, 5.66, 22.15], [-7.26, 6.84, 22.19], [-7.26, 9.92, 22.32], [-8.7, 11.1, 24.09], [-5.8, 8.57, 24.22], [-7.24, 9.75, 24.23], [-8.71, 7.03, 25.01], [-7.27, 6.98, 26.0], [-7.24, 9.91, 26.13], [-8.69, 4.29, 27.12], [-7.19, 7.04, 27.87], [-5.81, 8.27, 27.79], [-5.74, 5.67, 27.93], [-4.35, 6.75, 6.99], [-7.26, 4.31, 7.01], [-8.71, 5.53, 7.25], [-4.35, 8.33, 7.82], [-5.81, 8.31, 8.84], [-8.71, 5.56, 9.06], [-7.26, 5.52, 10.03], [-5.8, 8.41, 10.72], [-7.26, 3.97, 10.81], [-4.35, 7.06, 10.92], [-5.81, 8.25, 12.67], [-2.9, 5.72, 12.8], [-4.35, 6.89, 12.84], [-5.81, 9.77, 13.61], [-7.26, 4.11, 14.59], [-4.35, 7.02, 14.7], [-5.81, 6.97, 15.68], [-7.26, 4.23, 16.45], [-8.71, 5.41, 16.49], [-5.81, 2.88, 16.62], [-7.26, 4.06, 18.37], [-4.35, 7.14, 18.5], [-5.81, 8.32, 18.54], [-7.26, 5.59, 19.31], [-8.71, 5.54, 20.29], [-5.81, 8.44, 20.4], [-4.35, 8.39, 21.38], [-5.81, 5.66, 22.15], [-4.35, 6.84, 22.19], [-7.26, 4.31, 22.32], [-8.71, 5.49, 24.09], [-5.81, 2.95, 24.22], [-7.26, 4.14, 24.23], [-5.81, 7.01, 25.01], [-4.34, 6.94, 25.98], [-7.25, 4.25, 26.13], [-5.81, 4.11, 27.1], [-4.42, 6.98, 27.84], [-2.95, 8.15, 27.98], [-2.9, 5.66, 28.04], [-1.45, 6.75, 6.99], [-4.35, 4.31, 7.01], [-5.81, 5.53, 7.25], [-4.35, 2.72, 7.82], [-2.9, 8.31, 8.84], [-5.8, 5.56, 9.06], [-4.35, 5.52, 10.03], [-2.9, 8.41, 10.72], [-4.35, 3.97, 10.81], [-1.45, 7.06, 10.92], [-2.9, 8.25, 12.67], [-0.0, 5.72, 12.8], [-1.45, 6.89, 12.84], [-5.81, 4.16, 13.61], [-4.35, 4.11, 14.59], [-1.45, 7.02, 14.7], [-2.9, 6.97, 15.68], [-4.35, 4.23, 16.45], [-5.81, 5.41, 16.49], [-2.9, 2.88, 16.62], [-4.35, 4.06, 18.37], [-1.45, 7.14, 18.5], [-2.9, 8.32, 18.54], [-4.35, 5.59, 19.31], [-5.81, 5.54, 20.29], [-5.81, 2.83, 20.4], [-4.35, 2.78, 21.38], [-2.9, 5.66, 22.15], [-1.45, 6.84, 22.19], [-4.35, 4.31, 22.32], [-5.81, 5.48, 24.09], [-2.91, 2.96, 24.21], [-4.36, 4.13, 24.23], [-2.89, 7.0, 25.0], [-1.45, 6.93, 26.02], [-4.36, 4.17, 26.13], [-2.91, 4.16, 27.1], [-1.44, 6.93, 27.92], [-2.93, 2.58, 27.9], [0.12, 5.72, 27.97], [-10.16, 6.75, 6.99], [1.45, 4.31, 7.01], [0.0, 5.53, 7.25], [-10.16, 8.33, 7.82], [0.0, 2.7, 8.84], [0.0, 5.56, 9.06], [1.45, 5.52, 10.03], [0.0, 2.8, 10.72], [1.45, 3.97, 10.81], [-10.16, 7.06, 10.92], [0.0, 2.64, 12.67], [-8.71, 5.72, 12.8], [-10.16, 6.89, 12.84], [0.0, 4.16, 13.61], [1.45, 4.11, 14.59], [-10.16, 7.02, 14.7], [-0.0, 1.36, 15.68], [1.45, 4.23, 16.45], [-0.0, 5.41, 16.49], [-8.71, 8.49, 16.62], [1.45, 4.06, 18.37], [-10.16, 7.14, 18.5], [-0.0, 2.71, 18.54], [1.45, 5.59, 19.31], [-0.0, 5.54, 20.29], [-0.0, 2.83, 20.4], [-10.16, 8.39, 21.38], [0.0, 0.05, 22.15], [-10.16, 6.84, 22.19], [1.45, 4.31, 22.32], [-0.0, 5.48, 24.09], [-8.7, 8.58, 24.22], [1.46, 4.14, 24.21], [0.02, 1.41, 24.98], [-10.16, 7.04, 26.01], [1.46, 4.24, 26.11], [-8.7, 9.87, 27.09], [-10.18, 7.1, 27.9], [-8.72, 8.37, 28.02], [-8.68, 5.88, 28.02], [-1.45, 1.14, 6.99], [-1.45, 4.31, 7.01], [-2.9, 5.53, 7.25], [-1.45, 2.72, 7.82], [-2.9, 2.7, 8.84], [-2.9, 5.56, 9.06], [-1.45, 5.52, 10.03], [-2.9, 2.8, 10.72], [-1.45, 3.97, 10.81], [-1.45, 1.45, 10.92], [-2.9, 2.64, 12.67], [-0.0, 0.11, 12.8], [-1.45, 1.28, 12.84], [-2.9, 4.16, 13.61], [-1.45, 4.11, 14.59], [-1.45, 1.41, 14.7], [0.0, 6.97, 15.68], [-1.45, 4.23, 16.45], [-2.9, 5.41, 16.49], [-0.0, 2.88, 16.62], [-1.45, 4.06, 18.37], [-1.45, 1.53, 18.5], [-2.9, 2.71, 18.54], [-1.45, 5.59, 19.31], [-2.9, 5.54, 20.29], [-2.9, 2.83, 20.4], [-1.45, 2.78, 21.38], [-0.0, 5.66, 22.15], [-1.45, 1.23, 22.19], [-1.45, 4.31, 22.32], [-2.9, 5.47, 24.09], [0.0, 2.97, 24.21], [-1.46, 4.13, 24.21], [-0.02, 7.01, 24.99], [-1.45, 1.38, 25.95], [-1.46, 4.24, 26.11], [-0.0, 4.22, 27.05], [-1.44, 1.4, 27.78], [-0.12, 2.7, 27.95], [0.03, 0.21, 27.91], [-6.61, 5.67, 41.01], [-7.82, 8.0, 40.86], [-8.55, 6.6, 38.9], [-5.89, 7.07, 38.83], [-6.62, 5.66, 36.69], [-7.82, 8.0, 36.67], [-8.58, 6.58, 34.56], [-5.89, 7.06, 34.55], [-6.6, 5.68, 32.39], [-7.88, 7.95, 32.38], [-8.62, 6.31, 30.22], [-5.89, 7.09, 30.41], [-2.74, 3.8, 41.01], [-3.95, 6.13, 40.86], [-4.68, 4.73, 38.9], [-2.02, 5.2, 38.83], [-2.75, 3.79, 36.69], [-3.95, 6.13, 36.67], [-4.65, 4.75, 34.55], [-1.99, 5.21, 34.53], [-2.71, 3.84, 32.32], [-3.89, 6.18, 32.37], [-4.63, 4.97, 30.14], [-1.97, 5.27, 30.29], [-10.48, 7.54, 41.01], [-0.08, 4.26, 40.86], [-0.81, 2.86, 38.9], [-9.76, 8.94, 38.83], [-10.49, 7.53, 36.69], [-0.08, 4.26, 36.67], [-0.82, 2.86, 34.54], [-9.78, 8.92, 34.54], [-10.52, 7.48, 32.35], [-0.09, 4.26, 32.34], [-0.72, 2.85, 30.14], [-9.82, 8.83, 30.32], [-5.16, 8.47, 41.01], [-9.27, 5.2, 40.86], [-7.1, 9.41, 38.9], [-7.34, 4.26, 38.83], [-5.17, 8.47, 36.69], [-9.27, 5.2, 36.67], [-7.13, 9.38, 34.55], [-7.34, 4.26, 34.54], [-5.16, 8.46, 32.39], [-9.37, 5.14, 32.38], [-7.2, 9.19, 30.26], [-7.34, 4.26, 30.49], [-1.29, 6.6, 41.01], [-5.4, 3.33, 40.86], [-3.23, 7.54, 38.9], [-3.47, 2.39, 38.83], [-1.29, 6.6, 36.69], [-5.4, 3.33, 36.67], [-3.2, 7.55, 34.55], [-3.45, 2.4, 34.53], [-1.26, 6.64, 32.34], [-5.31, 3.38, 32.37], [-3.11, 7.82, 30.21], [-3.36, 2.52, 30.24], [-9.03, 10.34, 41.01], [-1.53, 1.46, 40.86], [0.64, 5.67, 38.9], [-11.21, 6.13, 38.83], [-9.04, 10.34, 36.69], [-1.53, 1.46, 36.67], [0.64, 5.66, 34.55], [-11.23, 6.11, 34.54], [-9.09, 10.3, 32.34], [-1.53, 1.45, 32.34], [0.54, 5.63, 30.13], [-11.33, 5.99, 30.22]], "relaxed_positions_A": [[-7.26, 6.75, 6.99], [-7.26, 9.92, 7.01], [-8.71, 11.14, 7.25], [-7.26, 8.33, 7.82], [-8.71, 8.31, 8.84], [-8.71, 11.17, 9.06], [-10.16, 5.52, 10.03], [-8.71, 8.41, 10.72], [-7.26, 9.57, 10.81], [-7.26, 7.06, 10.92], [-8.71, 8.25, 12.67], [-5.81, 5.72, 12.8], [-7.26, 6.89, 12.84], [-8.71, 9.77, 13.61], [-7.26, 9.72, 14.59], [-7.26, 7.02, 14.7], [-8.71, 6.97, 15.68], [-7.26, 9.84, 16.45], [-8.71, 11.02, 16.49], [-5.81, 8.49, 16.62], [-7.26, 9.67, 18.37], [-7.26, 7.14, 18.5], [-8.71, 8.32, 18.54], [-10.16, 5.59, 19.31], [-8.71, 11.15, 20.29], [-8.71, 8.44, 20.4], [-7.26, 8.39, 21.38], [-8.71, 5.66, 22.15], [-7.26, 6.84, 22.19], [-7.26, 9.92, 22.32], [-8.71, 11.1, 24.07], [-5.81, 8.56, 24.21], [-7.25, 9.74, 24.25], [-8.71, 7.02, 25.02], [-7.27, 6.97, 26.02], [-7.25, 9.91, 26.1], [-8.7, 4.29, 27.09], [-7.19, 7.05, 27.91], [-5.82, 8.29, 27.78], [-5.75, 5.65, 27.93], [-4.35, 6.75, 6.99], [-7.26, 4.31, 7.01], [-8.71, 5.53, 7.25], [-4.35, 8.33, 7.82], [-5.81, 8.31, 8.84], [-8.71, 5.56, 9.06], [-7.26, 5.52, 10.03], [-5.8, 8.41, 10.72], [-7.26, 3.97, 10.81], [-4.35, 7.06, 10.92], [-5.81, 8.25, 12.67], [-2.9, 5.72, 12.8], [-4.35, 6.89, 12.84], [-5.81, 9.77, 13.61], [-7.26, 4.11, 14.59], [-4.35, 7.02, 14.7], [-5.81, 6.97, 15.68], [-7.26, 4.23, 16.45], [-8.71, 5.41, 16.49], [-5.81, 2.88, 16.62], [-7.26, 4.06, 18.37], [-4.35, 7.14, 18.5], [-5.81, 8.32, 18.54], [-7.26, 5.59, 19.31], [-8.71, 5.54, 20.29], [-5.81, 8.44, 20.4], [-4.35, 8.39, 21.38], [-5.81, 5.66, 22.15], [-4.35, 6.84, 22.19], [-7.26, 4.31, 22.32], [-8.71, 5.49, 24.08], [-5.8, 2.94, 24.2], [-7.25, 4.12, 24.25], [-5.81, 7.01, 25.05], [-4.34, 6.94, 26.0], [-7.25, 4.24, 26.1], [-5.81, 4.11, 27.09], [-4.43, 6.98, 27.86], [-2.94, 8.17, 27.99], [-2.89, 5.67, 28.05], [-1.45, 6.75, 6.99], [-4.35, 4.31, 7.01], [-5.81, 5.53, 7.25], [-4.35, 2.72, 7.82], [-2.9, 8.31, 8.84], [-5.8, 5.56, 9.06], [-4.35, 5.52, 10.03], [-2.9, 8.41, 10.72], [-4.35, 3.97, 10.81], [-1.45, 7.06, 10.92], [-2.9, 8.25, 12.67], [0.0, 5.72, 12.8], [-1.45, 6.89, 12.84], [-5.81, 4.16, 13.61], [-4.35, 4.11, 14.59], [-1.45, 7.02, 14.7], [-2.9, 6.97, 15.68], [-4.35, 4.23, 16.45], [-5.81, 5.41, 16.49], [-2.9, 2.88, 16.62], [-4.35, 4.06, 18.37], [-1.45, 7.14, 18.5], [-2.9, 8.32, 18.54], [-4.35, 5.59, 19.31], [-5.81, 5.54, 20.29], [-5.81, 2.83, 20.4], [-4.35, 2.78, 21.38], [-2.9, 5.66, 22.15], [-1.45, 6.84, 22.19], [-4.35, 4.31, 22.32], [-5.8, 5.48, 24.08], [-2.91, 2.95, 24.19], [-4.36, 4.12, 24.25], [-2.9, 6.99, 25.02], [-1.45, 6.93, 26.02], [-4.35, 4.16, 26.11], [-2.9, 4.17, 27.1], [-1.44, 6.95, 27.91], [-2.91, 2.59, 27.9], [0.11, 5.74, 28.01], [-10.16, 6.75, 6.99], [1.45, 4.31, 7.01], [0.0, 5.53, 7.25], [-10.16, 8.33, 7.82], [0.0, 2.7, 8.84], [0.0, 5.56, 9.06], [1.45, 5.52, 10.03], [0.0, 2.8, 10.72], [1.45, 3.97, 10.81], [-10.16, 7.06, 10.92], [0.0, 2.64, 12.67], [-8.71, 5.72, 12.8], [-10.16, 6.89, 12.84], [0.0, 4.16, 13.61], [1.45, 4.11, 14.59], [-10.16, 7.02, 14.7], [0.0, 1.36, 15.68], [1.45, 4.23, 16.45], [0.0, 5.41, 16.49], [-8.71, 8.49, 16.62], [1.45, 4.06, 18.37], [-10.16, 7.14, 18.5], [0.0, 2.71, 18.54], [1.45, 5.59, 19.31], [0.0, 5.54, 20.29], [0.0, 2.83, 20.4], [-10.16, 8.39, 21.38], [0.0, 0.05, 22.15], [-10.16, 6.84, 22.19], [1.45, 4.31, 22.32], [-0.0, 5.48, 24.07], [-8.7, 8.57, 24.2], [1.45, 4.13, 24.24], [0.02, 1.41, 24.99], [-10.16, 7.04, 26.01], [1.44, 4.24, 26.11], [-8.71, 9.85, 27.08], [-10.18, 7.08, 27.88], [-8.74, 8.35, 28.0], [-8.69, 5.83, 28.05], [-1.45, 1.14, 6.99], [-1.45, 4.31, 7.01], [-2.9, 5.53, 7.25], [-1.45, 2.72, 7.82], [-2.9, 2.7, 8.84], [-2.9, 5.56, 9.06], [-1.45, 5.52, 10.03], [-2.9, 2.8, 10.72], [-1.45, 3.97, 10.81], [-1.45, 1.45, 10.92], [-2.9, 2.64, 12.67], [0.0, 0.11, 12.8], [-1.45, 1.28, 12.84], [-2.9, 4.16, 13.61], [-1.45, 4.11, 14.59], [-1.45, 1.41, 14.7], [0.0, 6.97, 15.68], [-1.45, 4.23, 16.45], [-2.9, 5.41, 16.49], [0.0, 2.88, 16.62], [-1.45, 4.06, 18.37], [-1.45, 1.53, 18.5], [-2.9, 2.71, 18.54], [-1.45, 5.59, 19.31], [-2.9, 5.54, 20.29], [-2.9, 2.83, 20.4], [-1.45, 2.78, 21.38], [0.0, 5.66, 22.15], [-1.45, 1.23, 22.19], [-1.45, 4.31, 22.32], [-2.9, 5.47, 24.08], [0.0, 2.96, 24.18], [-1.45, 4.13, 24.24], [-0.02, 7.01, 25.0], [-1.45, 1.37, 25.95], [-1.45, 4.23, 26.11], [-0.0, 4.22, 27.1], [-1.44, 1.39, 27.77], [-0.11, 2.69, 27.98], [0.04, 0.2, 27.9], [-6.62, 5.69, 41.04], [-7.82, 8.02, 40.88], [-8.55, 6.62, 38.92], [-5.89, 7.09, 38.85], [-6.62, 5.68, 36.72], [-7.83, 8.02, 36.69], [-8.58, 6.6, 34.57], [-5.89, 7.09, 34.58], [-6.6, 5.69, 32.45], [-7.87, 7.98, 32.44], [-8.59, 6.43, 30.29], [-5.89, 7.12, 30.47], [-2.75, 3.82, 41.04], [-3.95, 6.15, 40.88], [-4.68, 4.76, 38.92], [-2.02, 5.22, 38.85], [-2.75, 3.81, 36.72], [-3.96, 6.15, 36.69], [-4.65, 4.76, 34.56], [-2.01, 5.22, 34.56], [-2.73, 3.84, 32.37], [-3.9, 6.19, 32.42], [-4.69, 4.96, 30.19], [-1.98, 5.22, 30.33], [-10.49, 7.56, 41.04], [-0.08, 4.28, 40.88], [-0.81, 2.89, 38.92], [-9.76, 8.96, 38.85], [-10.49, 7.55, 36.72], [-0.09, 4.28, 36.69], [-0.82, 2.88, 34.55], [-9.78, 8.95, 34.56], [-10.52, 7.52, 32.38], [-0.1, 4.28, 32.39], [-0.72, 2.9, 30.16], [-9.81, 8.93, 30.37], [-5.17, 8.49, 41.04], [-9.27, 5.22, 40.88], [-7.1, 9.43, 38.92], [-7.34, 4.28, 38.85], [-5.17, 8.49, 36.72], [-9.28, 5.22, 36.69], [-7.13, 9.41, 34.57], [-7.34, 4.28, 34.57], [-5.15, 8.48, 32.46], [-9.35, 5.18, 32.43], [-7.14, 9.25, 30.34], [-7.33, 4.28, 30.53], [-1.3, 6.62, 41.04], [-5.4, 3.35, 40.88], [-3.23, 7.56, 38.92], [-3.47, 2.41, 38.85], [-1.3, 6.62, 36.72], [-5.41, 3.35, 36.69], [-3.2, 7.57, 34.57], [-3.46, 2.42, 34.56], [-1.27, 6.65, 32.36], [-5.33, 3.38, 32.42], [-3.15, 7.77, 30.25], [-3.4, 2.52, 30.28], [-9.04, 10.36, 41.04], [-1.53, 1.48, 40.88], [0.64, 5.69, 38.92], [-11.21, 6.15, 38.85], [-9.04, 10.36, 36.72], [-1.54, 1.48, 36.69], [0.63, 5.68, 34.56], [-11.23, 6.14, 34.56], [-9.08, 10.35, 32.39], [-1.54, 1.47, 32.39], [0.52, 5.62, 30.16], [-11.34, 6.05, 30.28]], "largest_force_eV_per_A": 0.071}, "run_times": ["structure search with the learned potential PET-MAD and D3 (272 atoms): 581 s on 16 vCPUs (AMD EPYC).", "r²SCAN+rVV10 potentials and edges of a bulk crystal in our DFT code (10 atoms): 5 s on 16 vCPUs (Intel Xeon).", "HSE06 band edges of a bulk crystal in our DFT code (10 atoms): 27 s on 16 vCPUs (Intel Xeon).", "r²SCAN+rVV10 relaxation of a slab in our DFT code, 3 runs (72 to 272 atoms): 264 to 1,308 s each on 16 vCPUs (Intel Xeon).", "r²SCAN+rVV10 single point of a slab in our DFT code (272 atoms): 514 s on 60 vCPUs (Intel Xeon).", "r²SCAN+rVV10 single point of a slab in our DFT code, 2 runs (72 to 200 atoms): 161 to 204 s each on 16 vCPUs (AMD EPYC, Intel Xeon)."]}